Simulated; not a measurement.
{"property": "nucleation of a metal on a surface: a small cluster, flat against heaped", "metal": "Sb", "atoms": 2, "substrate": "hydroxylated α-Al₂O₃(0001), with 15.3 bridging OH per nm²", "series": ["Sb clusters on hydroxylated α-Al₂O₃(0001), with 15.3 bridging OH per nm², by the number of atoms", "Clusters of 2 atoms on hydroxylated α-Al₂O₃(0001), with 15.3 bridging OH per nm², by the metal", "Clusters of 2 Sb atoms, by the substrate"], "slab": "The slab was cut from the bulk crystal, with 4 Al–O₃–Al layers, of which the lowest is held. Each outer Al was replaced by three H. Its back is bare and relaxed. Its cell has 154 atoms.", "method": "Plane-wave PAW DFT, with a dipole correction, a 2×2 k-mesh and 0.03 eV of Gaussian smearing, from which the energies are extrapolated to none. r²SCAN+rVV10 (cutoff 570 eV) chose the structures. PBEsol (510 eV) and rev-vdW-DF2 (510 eV) relaxed those again wherever they give a value, with no wider search. All are on r²SCAN+rVV10's lattice. HSE06+D3(BJ) (510 eV) gives single points on r²SCAN+rVV10's structures. In the DFT code each final energy had a search for lower electronic states with collinear spins, which doesn't try every magnetic order. There is no spin–orbit, zero-point or thermal term, and no vibrations were calculated. The free atom is in each method's lowest state, which needn't be the real atom's.", "search": "The learned potentials PET-MAD-S v1.6.0 and PET-OMat-S v1.0.0 (with D3) and a third one relaxed 350 random, grown and altered starts, and any that split or came within 4.3 Å of its periodic image was dropped. r²SCAN+rVV10 at 450 eV on a 1×1 k-mesh shifted off Γ began to relax 9 of their low structures, and went on with 4, of which 2 had the full settings. A potential also chose some of the relaxations' steps, but every structure here ends on DFT's own forces (at most 0.06 eV/Å, or 0.08 in the other relaxed methods).", "definitions": "A cluster is heaped if an atom sits on top of others, or stands over 1.2 Å above one and clearly further from the slab, so an upright one counts. Any other is called flat, and can be tilted, puckered or even three-dimensional. Either may be a saddle. One under which a bond of the slab has parted counts apart, as reacted. Reactions, alloying and defects weren't searched for. But for their difference, the energies are of the lower of flat and heaped, and a positive binding is a gain.", "known_errors": "This method missed our own marks against measurements. In r²SCAN+rVV10, dimers' binding on metals had a median error of 47% (0.09 eV; always guessing the measured median gives 34%), too strong in 6 of 14, with the right sign in 10 of 11 changes over 0.1 eV. Lone atoms' binding, nearly all on metals, had a median error of 26% (0.53 eV; always guessing the measured median gives 15%), too strong in 21 of 26, with the right sign in 48 of 62 changes over 0.1 eV. Whether the flat cluster of six is the lower gave the observed wetting in 50 of 59 pairs, and wrongly said 'wets' in 9 and 'does not wet' in 0, while guessing that metals alone are wetted gets 50. No nitride, silica or passivated face was among these. A search of twice the effort from another seed, on 25 random pairs of this sort, ended over 0.1 eV lower for 8 of 129 structures and as much higher for 1 (by at most 1.2 eV, or 11% of that one's binding against free atoms). It found 6 forms that the first hadn't, and missed 3. With a denser mesh (and a metal one layer thicker) or a wider sheet, the binding per atom of 12 clusters of four against free atoms moved by at most 0.09 eV (2%). Heaped less flat moved by at most 0.11 eV (10% of its mean size), but for one case whose new search missed the lowest heap, by 2.0 eV.", "note": "Its flat form's atoms differ in height by 1.0 Å, so that form isn't a level layer.", "energies_eV": {"binding per atom, against lone adatoms": {"r²SCAN+rVV10": 1.26, "PBEsol": 1.37, "rev-vdW-DF2": 1.32, "HSE06+D3(BJ)": 1.2}, "binding of the last atom, against a lone adatom": {"r²SCAN+rVV10": 2.52, "PBEsol": 2.73, "rev-vdW-DF2": 2.64, "HSE06+D3(BJ)": 2.39}, "binding per atom, against free atoms": {"r²SCAN+rVV10": 1.71, "PBEsol": 1.96, "rev-vdW-DF2": 1.93, "HSE06+D3(BJ)": 1.8}}, "agreement_on_the_sign": {"binding per atom, against lone adatoms": "all 4 methods agree"}, "forms_not_found": {"heaped": "Of the heaped structures that r²SCAN+rVV10 followed, 1 became flat."}, "structures_in_r²SCAN+rVV10": {"surface_cell_ang": [[12.58, 0.0], [-6.29, 10.89]], "flat": {"shape": "a line", "raised_atoms": 0, "distances_between_neighbours_ang": [2.5], "each_atom's_nearest_in_the_slab_ang": ["H 2.81, H 3.13", "O 2.58, H 2.86"], "heights_over_the_clean_slab's_highest_atom_but_H_ang": [3.59, 2.58], "largest_move_of_a_slab_atom_but_H_ang": 0.05, "bader_charge_e": 0.01, "atoms'_Hirshfeld_moments_muB": [0.0, 0.0], "moment_of_the_cell_muB": 0.0, "highest_filled_and_lowest_empty_level_on_the_mesh_from_the_vacuum_eV": [-5.27, -3.43], "binding_within_the_cluster_lifted_off_and_frozen_eV": 2.82, "binding_of_that_frozen_cluster_to_the_slab_eV": 0.6, "distance_to_its_periodic_image_ang": 10.5, "atoms_from_its_middle_ang": ["Sb -0.88 0.73 0.50", "Sb 0.88 -0.73 -0.50"], "nearest_slab_atoms_ang": ["O 0.85 -0.45 -3.07", "H -0.62 1.36 -2.23", "H 1.59 0.19 -3.12", "H -1.63 -0.60 -2.22", "H 2.95 -2.27 -2.24", "H 0.51 -3.42 -2.28"]}}, "states_in_HSE06+D3(BJ)": {"flat": {"moment_of_the_cell_muB": 0.0, "highest_filled_and_lowest_empty_level_on_the_mesh_from_the_vacuum_eV": [-5.52, -3.15]}, "clean slab": {"band_edges_from_the_vacuum_on_a_3x3_mesh_through_Gamma_eV": [-6.32, -0.63]}}, "lone_adatom": {"binding_against_the_free_atom_eV": {"r²SCAN+rVV10": 0.45, "PBEsol": 0.59, "rev-vdW-DF2": 0.61, "HSE06+D3(BJ)": 0.61}, "in_r²SCAN+rVV10": {"each_atom's_nearest_in_the_slab_ang": ["O 2.19"], "heights_over_the_clean_slab's_highest_atom_but_H_ang": [2.21], "largest_move_of_a_slab_atom_but_H_ang": 0.11, "bader_charge_e": 0.0, "atoms'_Hirshfeld_moments_muB": [0.9], "moment_of_the_cell_muB": 1.0, "highest_filled_and_lowest_empty_level_on_the_mesh_from_the_vacuum_eV": [-3.94, -3.02]}}, "free_atom's_unpaired_electrons": {"r²SCAN+rVV10": 3.0, "PBEsol": 3.0, "rev-vdW-DF2": 3.0, "HSE06+D3(BJ)": 3.0}, "clean_slab_in_r²SCAN+rVV10": {"band_edges_from_the_vacuum_on_a_3x3_mesh_through_Gamma_eV": [-5.57, -0.57]}, "run_times": ["relaxations with a learned potential, and not DFT, 5 runs (155 to 156 atoms): 1 to 8 s each on one shared H100.", "search for a cluster's structures on the learned potential PET-MAD-S v1.6.0, 2 runs (155 to 156 atoms): 510 to 581 s each on 8 vCPUs (AMD EPYC, Intel Xeon).", "search for a cluster's structures on the learned potential PET-OMat-S v1.0.0, 2 runs (155 to 156 atoms): 1,247 to 1,256 s each on 8 vCPUs (AMD EPYC, Intel Xeon).", "r²SCAN+rVV10 points of a first look at a cluster, in the DFT code, 7 runs (155 to 156 atoms): 126 to 320 s each on 8 vCPUs (AMD EPYC, AMD EPYC 9755, Intel Xeon).", "r²SCAN+rVV10 points of a first look at a cluster (first steps chosen on PET-MAD-S v1.6.0, corrected to them), in the DFT code, 4 runs (155 to 156 atoms): 166 to 248 s each on 8 vCPUs (AMD EPYC, AMD EPYC 9755, Intel Xeon).", "r²SCAN+rVV10 points of a first look at a cluster (first steps chosen on PET-OMat-S v1.0.0, corrected to them), in the DFT code, 6 runs (155 to 156 atoms): 128 to 924 s each on 8 vCPUs (AMD EPYC, AMD EPYC 9755, Intel Xeon).", "r²SCAN+rVV10 points that relax a cluster, in the DFT code, 4 runs (155 to 156 atoms): 80 to 127 s each on 8 vCPUs (AMD EPYC, Intel Xeon).", "r²SCAN+rVV10 points that relax a cluster, with the search for lower states, in the DFT code, 3 runs (155 to 156 atoms): 360 to 731 s each on 16 vCPUs (AMD EPYC, Intel Xeon).", "PBEsol points that relax a cluster, with the search for lower states, in the DFT code, 2 runs (155 to 156 atoms): 425 to 532 s each on 16 vCPUs (Intel Xeon).", "rev-vdW-DF2 points that relax a cluster, with the search for lower states, in the DFT code, 2 runs (155 to 156 atoms): 129 to 268 s each on 16 vCPUs (AMD EPYC, Intel Xeon).", "HSE06+D3(BJ) single point of a cluster on its slab, with the search for lower states, in the DFT code, 2 runs (155 to 156 atoms): 951 to 2,229 s each on 32 vCPUs (Intel Xeon).", "r²SCAN+rVV10 single points of a cluster lifted off its slab, with the search for lower states, in the DFT code (2 atoms): 56 s on 8 vCPUs (AMD EPYC).", "r²SCAN+rVV10 relaxation of a clean slab (154 atoms): 156 s on 16 vCPUs (AMD EPYC).", "test of whether clusters break a slab's bonds, on the learned potential PET-MAD-S v1.6.0 (158 atoms): 189 s on 4 vCPUs (Intel Xeon).", "test of whether clusters break a slab's bonds, on the learned potential PET-OMat-S v1.0.0 (158 atoms): 393 s on 4 vCPUs (Intel Xeon).", "drawing of a cluster's random starts, 14 runs (155 to 160 atoms): 2 to 5 s each on 4 vCPUs (AMD EPYC, Intel Xeon).", "r²SCAN+rVV10 points that relax a cluster (first steps chosen on PET-OMat-S v1.0.0, corrected to them), in the DFT code, 2 runs (155 atoms): 312 to 579 s each on 8 vCPUs (AMD EPYC).", "r²SCAN+rVV10 points that relax a cluster (first steps chosen on PET-MAD-S v1.6.0, corrected to them), in the DFT code (155 atoms): 136 s on 8 vCPUs (AMD EPYC).", "r²SCAN+rVV10 points that relax a cluster, with the search for lower states (first steps chosen on PET-OMat-S v1.0.0, corrected to them), in the DFT code (155 atoms): 424 s on 16 vCPUs (AMD EPYC).", "PBEsol relaxation of a clean slab, 2 runs (154 atoms): 37 to 89 s each on 16 vCPUs (AMD EPYC).", "rev-vdW-DF2 relaxation of a clean slab, 2 runs (154 atoms): 47 to 117 s each on 16 vCPUs (AMD EPYC).", "r²SCAN+rVV10 single point of a clean slab, with the search for lower states, in the DFT code (154 atoms): 119 s on 16 vCPUs (AMD EPYC).", "r²SCAN+rVV10 states of a free atom in the DFT code (1 atoms): 58 s on 8 vCPUs (AMD EPYC).", "r²SCAN+rVV10 single point of a clean slab, for its band edges, in the DFT code (154 atoms): 10 s on one H200.", "PBEsol single point of a clean slab, with the search for lower states, in the DFT code (154 atoms): 77 s on 16 vCPUs (AMD EPYC).", "PBEsol states of a free atom in the DFT code (1 atoms): 46 s on 8 vCPUs (Intel Xeon).", "rev-vdW-DF2 single point of a clean slab, with the search for lower states, in the DFT code (154 atoms): 87 s on 16 vCPUs (AMD EPYC).", "rev-vdW-DF2 states of a free atom in the DFT code (1 atoms): 109 s on 8 vCPUs (Intel Xeon).", "HSE06+D3(BJ) single point of a clean slab, with the search for lower states, in the DFT code (154 atoms): 43 s on one H200.", "HSE06+D3(BJ) states of a free atom in the DFT code (1 atoms): 38 s on 8 vCPUs (Intel Xeon).", "HSE06+D3(BJ) single point of a clean slab, for its band edges, in the DFT code (154 atoms): 13 s on one H100."]}